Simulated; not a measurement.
{"material": "R-3m BaNiF₆(11-20) on R3m InSe(0001)", "family": "junctions of semiconductors and insulators", "design": {"substrate": "InSe R3m", "film": "BaNiF6", "fit": 1}, "method": "One abrupt interface between two stoichiometric slabs in vacuum, at 0 K, with the film strained to the substrate. Each crystal was relaxed beforehand in r²SCAN+rVV10 in VASP. The learned potential PET-MAD ranked its faces and endings, and with D3 chose the arrangement, and but for a ferromagnet set the film's thinning and inner displacements and each slab's far face, which DFT holds as they are. r²SCAN+rVV10 in our DFT code (PAW, 480 eV, dipole correction) relaxed up to 6 Å on each side of the interface, and the same atoms of each slab alone, for up to three pairs of endings. The values are those of the pair with the highest work of separation less what its two cuts cost in the potential. Band edges are those of the unstrained bulk crystals in HSE06, plus any spin–orbit shift from r²SCAN in VASP, lined up by the atoms' potentials in each slab's middle, and followed to the interface along any field there.", "check_against_measurements": {"summary": "The valence offsets were compared with published measurements on 103 pairs, whatever face was measured, and the conduction offsets on 40, many of them derived from measured gaps. They were 0.91 and 0.93 eV off (root mean square). Half of the valence offsets were within 0.38 eV, but 19 missed by over 1 eV, and the worst by 3.9 eV. Sorted afterwards, those with a face that is said to be made neutral by a partly filled plane, or with a warning of a field, did no better than predicting no change, and those with a gap of over 6 eV were about 1.2 eV off. The work and the dipole are unchecked. About a fifth of the library was added after this comparison: most of its magnets, ordered alloys and semimetals, every crystal of over 24 atoms, and those with Pr, Nd or a noble gas.", "properties": {"valence offset": {"bar": "missed, with a mean error in a change of 0.92 eV, against a bar of 0.35 and 1.76 for predicting no change", "least_change_taken_as_resolved": "0.95 eV"}, "conduction offset": {"bar": "missed, with a mean error in a change of 0.70 eV, against a bar of 0.35 and 1.42 for predicting no change", "least_change_taken_as_resolved": "0.95 eV"}}}, "known_limit": "Our DFT code often warns that a k-mesh, which is shifted off Γ, lacks the crystal's symmetry. For 107 bulk crystals with that warning, the HSE06 gaps were within 0.1 eV of VASP's. Its effect on the slabs is untested.", "warnings": ["Nothing tests whether the two crystals would react, or whether this interface could be grown. Other faces, endings or oxygen contents can give very different values."], "caution": "Some of these results are doubtful; see the notes after them.", "substrate": {"formula": "InSe", "space_group": "R3m", "lattice_lengths_A": [4.022, 4.022, 25.297], "face": "(0001)", "cells_in_the_ending": 1, "outer_planes_before_relaxing": "Se, In at 1.3 Å", "hse06_gap_eV": 1.12, "spin_orbit_coupling_included": true, "bare_ionisation_energy_eV": 5.68, "bare_electron_affinity_eV": 4.55}, "film": {"formula": "BaNiF6", "space_group": "R-3m", "lattice_lengths_A": [7.248, 7.248, 6.913], "face": "(11-20)", "cells_in_the_ending": 1, "outer_planes_before_relaxing": "F₂, BaNiF₂ at 1.2 Å, F₂ at 2.5 Å", "hse06_gap_eV": 3.98, "spin_orbit_coupling_included": true, "bare_ionisation_energy_eV": 10.61, "bare_electron_affinity_eV": 6.62}, "fit": "3 cells of BaNiF₆(11-20) on 6 of InSe(0001), with [0001] along [10-10], in 84.1 Å² and 192 atoms; the film is strained by +0.8% and −3.9% in the plane and +1.3% along its normal", "values": {"valence_offset_eV": -3.57, "conduction_offset_eV": -0.72, "work_of_separation_J_per_m2": 0.27, "shortest_distance_across_A": 2.73, "interface_dipole_eV": 1.35, "alignment": "staggered (type II), with the lower conduction edge in BaNiF₆ and the higher valence edge in InSe"}, "standard_errors": {"valence_offset_eV": 0.2, "conduction_offset_eV": 0.2}, "definitions": {"valence_offset_eV": "The film's valence edge less the substrate's.", "conduction_offset_eV": "The film's conduction edge less the substrate's.", "work_of_separation_J_per_m2": "The energy to part the interface into two relaxed slabs, with the film still strained.", "shortest_distance_across_A": "The shortest distance between an atom of the substrate and one of the film.", "interface_dipole_eV": "How far joining raises the film's levels against the substrate's, from where a common vacuum level puts them.", "standard_errors": "Rough allowances for tied endings, a field in a slab or charge in r²SCAN's bands. They aren't statistical, and leave out the method's own error."}, "search": ["the learned potential PET-MAD, with D3's dispersion, relaxed 32 placings, and has a work of separation of 0.42 J/m² for this one", "InSe ends, before relaxing and in one cell of its face, in Se, In at 1.3 Å", "BaNiF₆ ends, before relaxing and in one cell of its face, in F₂, BaNiF₂ at 1.2 Å, F₂ at 2.5 Å"], "other_endings": [], "bonding": "shortest distance across 2.73 Å (F–Se, the film's atom first); contacts within 1.17 times their covalent radii and 0.7 Å of both atoms' shortest: none", "structure": {"cell_A": [[0.0, 6.966, 0.0], [-12.066, 0.0, 0.0], [0.0, 0.0, 56.0]], "symbols": "Se In In Se Se In In Se Se In In Se Se In In Se Se In In Se Se In In Se Se In In Se Se In In Se Se In In Se Se In In Se Se In In Se Se In In Se Se In In Se Se In In Se Se In In Se Se In In Se Se In In Se Se In In Se F F Ba Ni F F F F F F Ba Ni F F F F F F Ba Ni F F F F F F Ba Ni F F F F F F Ba Ni F F F F F F Ba Ni F F F F F F Ba Ni F F F F F F Ba Ni F F F F F F Ba Ni F F F F F F Ba Ni F F F F F F Ba Ni F F F F F F Ba Ni F F F F F F Ba Ni F F F F F F Ba Ni F F F F F F Ba Ni F F F F", "substrate_atoms": 72, "positions_from_the_learned_potential_A": [[-6.03, 3.49, 6.95], [-8.04, 2.33, 8.22], [-8.04, 2.32, 11.02], [-4.02, 0.0, 12.29], [-8.04, 2.32, 15.39], [-6.03, 1.16, 16.66], [-6.03, 1.16, 19.45], [-8.04, 2.32, 20.72], [-6.03, 1.16, 23.83], [-8.05, 0.0, 25.13], [-10.12, 3.46, 27.91], [-6.02, 1.16, 29.13], [-8.04, 0.01, 6.95], [-10.05, 5.81, 8.22], [-10.06, 5.81, 11.02], [-6.03, 3.48, 12.29], [-10.06, 5.81, 15.39], [-8.04, 4.64, 16.66], [-8.04, 4.64, 19.45], [-10.06, 5.81, 20.72], [-8.04, 4.64, 23.83], [-10.06, 3.48, 25.11], [-0.01, 6.97, 27.87], [-8.07, 4.59, 29.08], [-2.01, 3.49, 6.95], [-4.02, 2.33, 8.22], [-4.02, 2.32, 11.02], [-0.0, 0.0, 12.29], [-4.02, 2.32, 15.39], [-2.01, 1.16, 16.66], [-2.01, 1.16, 19.45], [-4.02, 2.32, 20.72], [-2.01, 1.16, 23.83], [-4.02, 6.97, 25.12], [-6.04, 3.45, 27.87], [-1.98, 1.16, 29.14], [-4.02, 0.01, 6.95], [-6.03, 5.81, 8.22], [-6.03, 5.81, 11.02], [-2.01, 3.48, 12.29], [-6.03, 5.81, 15.39], [-4.02, 4.64, 16.66], [-4.02, 4.64, 19.45], [-6.03, 5.81, 20.72], [-4.02, 4.64, 23.83], [-6.03, 3.49, 25.09], [-8.04, 6.96, 27.94], [-4.06, 4.65, 29.13], [-10.05, 3.49, 6.95], [-12.06, 2.33, 8.22], [-0.0, 2.32, 11.02], [-8.04, 0.0, 12.29], [-0.0, 2.32, 15.39], [-10.06, 1.16, 16.66], [-10.06, 1.16, 19.45], [0.0, 2.32, 20.72], [-10.06, 1.16, 23.83], [-12.06, 0.01, 25.1], [-2.02, 3.48, 27.94], [-10.08, 1.14, 29.16], [-12.06, 0.01, 6.95], [-2.01, 5.81, 8.22], [-2.01, 5.81, 11.02], [-10.06, 3.48, 12.29], [-2.01, 5.81, 15.39], [-12.07, 4.64, 16.66], [0.0, 4.64, 19.45], [-2.01, 5.81, 20.72], [-0.0, 4.64, 23.83], [-2.02, 3.48, 25.13], [-4.0, 0.01, 27.92], [-0.03, 4.68, 29.12], [-0.35, 3.53, 48.75], [-11.11, 5.68, 49.05], [-7.49, 3.45, 47.56], [-11.49, 4.6, 47.71], [-0.83, 5.65, 47.4], [-10.09, 3.53, 48.04], [-10.54, 5.66, 46.61], [-11.88, 3.54, 46.31], [-2.35, 5.82, 45.11], [-9.02, 3.3, 45.3], [-9.5, 5.71, 44.02], [-9.52, 2.23, 43.97], [-10.92, 3.29, 43.76], [-0.07, 5.82, 44.2], [-8.69, 3.26, 42.78], [-2.02, 5.78, 42.68], [-0.17, 3.45, 41.51], [-10.87, 5.57, 41.61], [-7.44, 3.36, 40.31], [-11.47, 4.52, 40.31], [-0.8, 5.59, 40.22], [-10.07, 3.44, 40.4], [-10.7, 5.58, 39.11], [-0.0, 3.46, 39.01], [-2.18, 5.77, 37.83], [-8.86, 3.25, 37.94], [-9.41, 5.66, 36.68], [-9.41, 2.17, 36.65], [-10.82, 3.22, 36.42], [-12.02, 5.76, 36.8], [-8.55, 3.24, 35.51], [-1.87, 5.74, 35.3], [-0.34, 3.36, 33.94], [-11.07, 5.46, 34.19], [-11.44, 0.92, 33.14], [-11.46, 4.38, 32.81], [-0.81, 5.44, 32.44], [-10.04, 3.36, 33.14], [-10.55, 5.44, 31.71], [-11.82, 3.2, 31.51], [-4.37, 1.21, 48.75], [-3.06, 3.36, 49.05], [-11.52, 1.13, 47.56], [-3.44, 2.28, 47.71], [-4.85, 3.32, 47.4], [-2.05, 1.2, 48.04], [-2.49, 3.34, 46.61], [-3.84, 1.22, 46.31], [-6.38, 3.5, 45.11], [-0.97, 0.98, 45.3], [-1.46, 3.38, 44.02], [-1.48, 6.87, 43.97], [-2.88, 0.97, 43.76], [-4.09, 3.49, 44.2], [-0.64, 0.94, 42.78], [-6.04, 3.46, 42.68], [-4.19, 1.13, 41.51], [-2.83, 3.25, 41.61], [-11.47, 1.04, 40.31], [-3.42, 2.19, 40.31], [-4.83, 3.27, 40.22], [-2.02, 1.12, 40.4], [-2.66, 3.26, 39.11], [-4.03, 1.14, 39.01], [-6.2, 3.45, 37.83], [-0.82, 0.93, 37.94], [-1.37, 3.34, 36.67], [-1.37, 6.82, 36.64], [-2.78, 0.9, 36.42], [-3.97, 3.43, 36.81], [-0.54, 0.92, 35.48], [-5.88, 3.41, 35.31], [-4.34, 1.07, 33.88], [-2.98, 3.15, 34.13], [-3.39, 5.59, 33.12], [-3.44, 2.12, 32.74], [-4.85, 3.21, 32.47], [-2.02, 1.05, 32.94], [-2.57, 3.21, 31.63], [-3.9, 1.03, 31.4], [-8.39, 5.85, 48.75], [-7.09, 1.04, 49.05], [-3.47, 5.77, 47.56], [-7.47, 6.92, 47.71], [-8.87, 1.0, 47.4], [-6.07, 5.85, 48.04], [-6.51, 1.01, 46.61], [-7.86, 5.87, 46.31], [-10.4, 1.18, 45.11], [-4.99, 5.62, 45.3], [-5.48, 1.06, 44.02], [-5.5, 4.55, 43.97], [-6.9, 5.61, 43.76], [-8.11, 1.17, 44.2], [-4.67, 5.58, 42.78], [-10.06, 1.14, 42.68], [-8.21, 5.77, 41.51], [-6.85, 0.93, 41.61], [-3.42, 5.68, 40.31], [-7.45, 6.84, 40.31], [-8.85, 0.95, 40.22], [-6.05, 5.76, 40.4], [-6.68, 0.94, 39.11], [-8.05, 5.78, 39.01], [-10.22, 1.13, 37.83], [-4.84, 5.57, 37.94], [-5.4, 1.01, 36.67], [-5.37, 4.49, 36.65], [-6.79, 5.53, 36.41], [-8.0, 1.11, 36.84], [-4.52, 5.55, 35.5], [-9.92, 1.08, 35.32], [-8.39, 5.74, 33.98], [-7.04, 0.89, 34.32], [-7.41, 3.33, 33.18], [-7.45, 6.83, 32.91], [-8.86, 0.92, 32.58], [-6.03, 5.76, 33.16], [-6.55, 0.98, 31.86], [-7.82, 5.78, 31.52]], "relaxed_positions_A": [[-6.03, 3.49, 6.95], [-8.04, 2.33, 8.22], [-8.04, 2.32, 11.02], [-4.02, 0.0, 12.29], [-8.04, 2.32, 15.39], [-6.03, 1.16, 16.66], [-6.03, 1.16, 19.45], [-8.04, 2.32, 20.72], [-6.03, 1.16, 23.83], [-8.05, 0.0, 25.12], [-10.1, 3.47, 27.88], [-6.0, 1.18, 29.12], [-8.04, 0.01, 6.95], [-10.05, 5.81, 8.22], [-10.06, 5.81, 11.02], [-6.03, 3.48, 12.29], [-10.06, 5.81, 15.39], [-8.04, 4.64, 16.66], [-8.04, 4.64, 19.45], [-10.06, 5.81, 20.72], [-8.04, 4.64, 23.83], [-10.06, 3.48, 25.1], [0.01, 6.99, 27.84], [-8.06, 4.6, 29.09], [-2.01, 3.49, 6.95], [-4.02, 2.33, 8.22], [-4.02, 2.32, 11.02], [0.0, 0.0, 12.29], [-4.02, 2.32, 15.39], [-2.01, 1.16, 16.66], [-2.01, 1.16, 19.45], [-4.02, 2.32, 20.72], [-2.01, 1.16, 23.83], [-4.02, 6.97, 25.1], [-6.03, 3.48, 27.86], [-1.96, 1.16, 29.14], [-4.02, 0.01, 6.95], [-6.03, 5.81, 8.22], [-6.03, 5.81, 11.02], [-2.01, 3.48, 12.29], [-6.03, 5.81, 15.39], [-4.02, 4.64, 16.66], [-4.02, 4.64, 19.45], [-6.03, 5.81, 20.72], [-4.02, 4.64, 23.83], [-6.03, 3.49, 25.08], [-8.04, 6.98, 27.93], [-4.04, 4.66, 29.15], [-10.05, 3.49, 6.95], [-12.06, 2.33, 8.22], [0.0, 2.32, 11.02], [-8.04, 0.0, 12.29], [0.0, 2.32, 15.39], [-10.06, 1.16, 16.66], [-10.06, 1.16, 19.45], [0.0, 2.32, 20.72], [-10.06, 1.16, 23.83], [-12.06, 0.01, 25.07], [-2.02, 3.49, 27.91], [-10.07, 1.16, 29.16], [-12.06, 0.01, 6.95], [-2.01, 5.81, 8.22], [-2.01, 5.81, 11.02], [-10.06, 3.48, 12.29], [-2.01, 5.81, 15.39], [-12.07, 4.64, 16.66], [0.0, 4.64, 19.45], [-2.01, 5.81, 20.72], [0.0, 4.64, 23.83], [-2.02, 3.48, 25.11], [-3.99, 0.02, 27.89], [-0.02, 4.69, 29.09], [-0.36, 3.52, 48.71], [-11.12, 5.68, 49.01], [-7.51, 3.45, 47.51], [-11.5, 4.6, 47.67], [-0.84, 5.64, 47.36], [-10.11, 3.52, 48.0], [-10.55, 5.66, 46.57], [-11.9, 3.54, 46.26], [-2.37, 5.82, 45.06], [-9.03, 3.29, 45.25], [-9.52, 5.7, 43.98], [-9.53, 2.22, 43.92], [-10.93, 3.29, 43.72], [-0.08, 5.81, 44.16], [-8.7, 3.26, 42.74], [-2.03, 5.78, 42.64], [-0.18, 3.45, 41.46], [-10.88, 5.57, 41.56], [-7.46, 3.35, 40.26], [-11.48, 4.51, 40.26], [-0.82, 5.59, 40.17], [-10.08, 3.44, 40.36], [-10.71, 5.58, 39.07], [-0.02, 3.46, 38.97], [-2.19, 5.77, 37.79], [-8.87, 3.25, 37.89], [-9.43, 5.65, 36.59], [-9.41, 2.16, 36.61], [-10.83, 3.22, 36.39], [-12.04, 5.75, 36.79], [-8.55, 3.22, 35.48], [-1.89, 5.73, 35.28], [-0.33, 3.34, 33.98], [-11.08, 5.47, 34.24], [-11.44, 0.91, 33.07], [-11.46, 4.38, 32.87], [-0.81, 5.43, 32.51], [-10.05, 3.36, 33.21], [-10.54, 5.44, 31.8], [-11.82, 3.23, 31.57], [-4.38, 1.2, 48.71], [-3.08, 3.35, 49.01], [-11.53, 1.12, 47.51], [-3.46, 2.27, 47.67], [-4.86, 3.32, 47.36], [-2.06, 1.2, 48.0], [-2.5, 3.33, 46.57], [-3.85, 1.22, 46.26], [-6.39, 3.5, 45.06], [-0.98, 0.97, 45.25], [-1.47, 3.38, 43.98], [-1.49, 6.87, 43.92], [-2.89, 0.96, 43.72], [-4.1, 3.49, 44.16], [-0.66, 0.94, 42.74], [-6.05, 3.46, 42.64], [-4.2, 1.12, 41.46], [-2.84, 3.25, 41.56], [-11.48, 1.03, 40.26], [-3.44, 2.19, 40.26], [-4.84, 3.27, 40.17], [-2.04, 1.12, 40.36], [-2.67, 3.26, 39.07], [-4.04, 1.13, 38.97], [-6.21, 3.45, 37.79], [-0.83, 0.93, 37.89], [-1.38, 3.33, 36.58], [-1.37, 6.81, 36.61], [-2.79, 0.9, 36.4], [-3.99, 3.42, 36.79], [-0.53, 0.9, 35.45], [-5.9, 3.41, 35.28], [-4.34, 1.06, 33.94], [-2.99, 3.18, 34.2], [-3.4, 5.6, 33.06], [-3.43, 2.12, 32.82], [-4.84, 3.2, 32.53], [-2.02, 1.06, 33.06], [-2.54, 3.19, 31.73], [-3.88, 1.03, 31.49], [-8.41, 5.85, 48.71], [-7.1, 1.03, 49.01], [-3.48, 5.77, 47.51], [-7.48, 6.92, 47.67], [-8.88, 1.0, 47.36], [-6.08, 5.84, 48.0], [-6.53, 1.01, 46.57], [-7.87, 5.86, 46.26], [-10.41, 1.18, 45.06], [-5.01, 5.62, 45.25], [-5.49, 1.06, 43.98], [-5.51, 4.55, 43.92], [-6.91, 5.61, 43.72], [-8.13, 1.17, 44.16], [-4.68, 5.58, 42.74], [-10.07, 1.13, 42.64], [-8.23, 5.77, 41.46], [-6.86, 0.93, 41.56], [-3.43, 5.68, 40.26], [-7.46, 6.84, 40.26], [-8.86, 0.94, 40.17], [-6.06, 5.76, 40.36], [-6.69, 0.94, 39.07], [-8.06, 5.78, 38.97], [-10.24, 1.12, 37.79], [-4.85, 5.57, 37.89], [-5.41, 1.01, 36.58], [-5.39, 4.48, 36.61], [-6.8, 5.54, 36.39], [-8.02, 1.1, 36.82], [-4.53, 5.54, 35.47], [-9.94, 1.08, 35.29], [-8.39, 5.72, 34.0], [-7.04, 0.9, 34.33], [-7.42, 3.32, 33.1], [-7.45, 6.81, 32.93], [-8.86, 0.91, 32.61], [-6.04, 5.75, 33.2], [-6.54, 0.94, 31.9], [-7.82, 5.76, 31.56]], "largest_force_eV_per_A": 0.029}, "notes_on_the_results": {"warnings": ["The slab of InSe carries a field, by which its levels are put 0.12 eV higher at the interface than in its middle. The values are less sure for that.", "The slab of BaNiF₆ carries a field, by which its levels are put 0.12 eV lower at the interface than in its middle. The values are less sure for that.", "In r²SCAN's narrower gaps the two crystals' bands overlap, so charge that passes between them may make the offsets too small."]}, "run_times": ["structure search with the learned potential PET-MAD and D3 (192 atoms): 392 s on 16 vCPUs (AMD EPYC).", "r²SCAN+rVV10 potentials and edges of a bulk crystal in our DFT code, 2 runs (4 to 8 atoms): 6 to 8 s each on 16 vCPUs (AMD EPYC, Intel Xeon).", "HSE06 band edges of a bulk crystal in our DFT code, 2 runs (4 to 8 atoms): 9 to 13 s each on 16 vCPUs (AMD EPYC).", "r²SCAN+rVV10 relaxation of a slab in our DFT code, 3 runs (72 to 192 atoms): 52 to 586 s each on 16 vCPUs (AMD EPYC).", "r²SCAN+rVV10 single point of a slab in our DFT code, 3 runs (72 to 192 atoms): 55 to 417 s each on 16 vCPUs (AMD EPYC)."]}